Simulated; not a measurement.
{"formula": "Cs3NaOs2O9", "space_group": "P6_3/mmc", "property": "orbital make-up of the electronic states", "method": {"name": "r²SCAN, with Löwdin's projections of the states", "program": "our DFT code", "known_error": "In our tests on 61 crystals, our DFT code and VASP agreed within 0.05 eV on a centre and 1 point on a share nine times in ten, but another choice of orbitals often changes a share by 10 to 60% of itself, and typically moves a centre by 0.1 eV, or by 0.3 for an early metal's d and 0.7 for a metal's p."}, "notes": ["Our DFT code projects the states on free atoms' orbitals, made orthogonal by Löwdin's method, and our own script averages over energy, so counts and shares are approximate.", "A shell's centre is the mean energy of the middle 80% of its filled states, over all its element's atoms, and its marks are the means around their 10% and 90% points. Its count includes its share of the bonds, so a formally empty shell has one too.", "What a shell has below the lowest energy that is counted, as in the 2s bands of N, O and F, is left out, so its count can be short.", "Energies are from the valence-band top, and states are counted down to −12 eV, or −17 for Cs 5p. A shell may have gaps between its marks, so its centre is a mean and needn't be a level. Weight in a distant band can pull a mark far out, and the centre too.", "The shares of the highest filled and the lowest empty state are means over any states that are degenerate with them. Those within 0.3 eV can differ, since a flatter band nearby can outweigh that state.", "The rest of the states lies in shells that aren't named, such as most elements' outer s, or in no orbital, as between the atoms. Most metals' empty p shells aren't projected on, so their neighbours' counts and shares take in part of that weight.", "The empty d shell of Cs isn't projected on, so the other atoms' shares take in part of that weight.", "These states are calculated without spin–orbit coupling, which would split Cs 5p and Os 5d, and could mix or swap the make-up of the band edges.", "The remaining notes are on the crystal's structure and ground state.", "The ground state's band edges weren't searched for again with spin–orbit coupling, so its gap with that may be too wide. The ground state's two gaps alone don't show whether spin–orbit coupling has inverted the bands.", "The magnetic orders were compared without spin–orbit coupling, which is strong on Os, and can change which is lowest.", "r²SCAN can choose the wrong magnetic order, or give one to a crystal that really has none."], "caution": "The crystal's structure or ground state is in some doubt; see the notes after the results.", "values": {"filled_shells": {"Cs 5p": {"electrons_per_atom": 5.9, "centre_eV": -7.73, "lower_mark_eV": -8.4, "upper_mark_eV": -6.2}, "Os 5d": {"electrons_per_atom": 4.9, "centre_eV": -6.43, "lower_mark_eV": -8.1, "upper_mark_eV": -2.6}, "O 2p": {"electrons_per_atom": 4.8, "centre_eV": -3.87, "lower_mark_eV": -7.1, "upper_mark_eV": -1.9}}, "shares_within_0.3_eV_of_the_valence_band_top_percent": {"O 2p": 52, "Os 5d": 44, "the rest": 4}, "shares_within_0.3_eV_of_the_conduction_band_bottom_percent": {"Os 5d": 51, "O 2p": 44, "the rest": 5}, "shares_of_the_highest_filled_state_percent": {"O 2p": 52, "Os 5d": 45, "the rest": 3}, "shares_of_the_lowest_empty_state_percent": {"Os 5d": 53, "O 2p": 43, "the rest": 5}}, "structure": {"cell": {"a": 6.352, "c": 14.644}, "sites": [["Cs", "2b", 0, 0, 0.25], ["Cs", "4f", "1/3", "2/3", 0.1018], ["Na", "2a", 0, 0, 0], ["Os", "4f", "1/3", "2/3", 0.652], ["O", "6h", 0.5397, 0.0794, 0.25], ["O", "12k", 0.1908, 0.3816, 0.5925]], "relaxed_in": "r²SCAN", "starting_structure": "a guess, made by putting other elements into another crystal's structure, and relaxing or resizing it with learned potentials"}, "ground_state": {"method": "r²SCAN", "program": "our DFT code", "energy_above_hull_meV_per_atom": 0, "magnetic_order": "antiferromagnetic"}, "notes_on_the_results": {"notes": ["The highest energy at which Cs 5p holds most of the states is −7.41 eV, with no empty range between that and the next filled states.", "The remaining notes are on the crystal's structure and ground state.", "Without a U, the gap in r²SCAN of a compound with moments on an open d shell can be several times too narrow."]}, "run_times": {"this_property": ["Our DFT code, r²SCAN single point with density of states (60 atoms, 45 k-points, 180-point k-mesh for the density of states, spin-polarised): 9.4 min on 16 vCPUs (Intel Xeon)."]}}